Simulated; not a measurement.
{"reaction": "Cu(dmap)2 + OH → Cu(CH3N(CH3)CH2C(CH3)O)(dmap) + H2O", "what": "Abstraction in the gas: OH takes H from C.", "abbreviations": {"dmap": "1-dimethylamino-2-propoxide, C5H12NO"}, "about": "One reaction of two uncharged molecules in the gas. The first is a precursor for atomic layer or chemical vapour deposition, a fragment of one or the product of its earlier exchanges, and the other a co-reactant, etchant, by-product or radical that it may meet. Such reactions run where doses overlap, and are only analogues of those on a surface. The reaction was listed by rule, so the same pair may react faster in another way, and its molecules may never have been made. Each is taken as a monomer, though some, such as BH3 and many of Al's, dimerise. Formulas show which atoms are joined, and no multiple bonds.", "method": {"program": "PySCF 2.15.1, in Gaussian basis sets with density fitting. Elements beyond Kr have scalar-relativistic core potentials, and lighter ones no relativity.", "search": "The learned potential OrbMol-v2 searched each molecule's shapes, conformers and spins. It sought the path from random guesses with the bonds half made, and by drawing the free molecules together, and followed each saddle down on both sides. Isomers of one complex are taken to interconvert freely.", "structures": "The lowest few forms of each molecule and the lowest path's saddles were relaxed in ωB97X-D3(BJ), in def2-TZVP with def2-SVP on C and H. So were that path's intermediates, and the reactants' complex and the deepest one where the potential binds them by over 34 kJ/mol, in one whole spin. That functional also gave the harmonic vibrations (by finite differences), the dipoles, the Mayer bond orders and the Hirshfeld charges, whose free atoms are spherical, spin-restricted Hartree–Fock ones.", "energies": "Single points on those structures in def2-TZVPD, with no counterpoise correction. ωB97M-V is the main method, and each molecule has the spin that is lowest in it. Open shells are unrestricted, and so is a singlet saddle, pair's complex or molecule with a partly filled d shell, where ωB97X-D3(BJ) finds that lower. Those states were tested for stability only in that functional, from which the others start. The d⁰ molecules of Cr, Ru and Os were tested too, unless a doubt says otherwise, but are taken as open shells only where all four functionals prefer that by 8 kJ/mol or more, since exact exchange favours it. Other singlet molecules are restricted and untested. r²SCAN has no exact exchange, and usually puts barriers too low. Spin–orbit coupling is left out, but for the levels of free O, OH and halogen atoms, which are from separate first-order PBE0 runs in our DFT code.", "thermal_terms": "Ideal gases at 1 bar, of rigid rotors with unscaled harmonic vibrations, each in one conformer. The entropy of modes under about 100 cm⁻¹ is damped by Grimme's formula. All the methods share these terms.", "rates": "Transition-state theory from the free reactants over each saddle, with Eckart's tunnelling. That is in series with their meeting, as hard spheres 5 Å across, and with the products' parting, by detailed balance with such a meeting (or for a single product, with its falling apart at kT/h). They're forward rates, in the limit of high pressure, with any complex in a steady state. An error of 10 kJ/mol changes one eightfold at 300 °C. The shared entropies' error can be tenfold too, and isn't in the spread."}, "known_errors": ["Against measurements on small molecules, ωB97M-V missed three of our five marks. Its reaction enthalpies are off by 7 kJ/mol on average (8%) in 27 cases with no transition metal, which passed, and by 20 (24%) in 14 with one, which missed. Its 16 rates of abstraction are off threefold on average, which passed. Its 12 other rates are off twentyfold, and their changes between like cases by 106%, which missed. The worst are its only two of transition metals: Ti(NMe2)4 with NH3 is ten million times too slow, for no known reason, and Fe(CO)4 with H2, which changes spin, 20,000 times too fast. Its 20 activation energies are off by 7 kJ/mol (42%), which missed. In that order CCSD(T), which lacks that Ti case, is off by 6%, 16%, elevenfold, eightfold and 21%. Four more cases have no calculated rate. Nearly all the rates are of silanes and germanes, and none is of Mo, W, Ru, Rh or Ir, nor of an exchange between centres, a silylation, an addition to an oxo or a transfer of O.", "In 47 random cases with a rate, most of them small, a separate search from other random starts gave one over ten times higher in 1 (2%), by 300,000 times, and over ten times lower in 2.", "DFT refines only the potential's lowest saddle for a stage, unless that fails. "], "molecules": {"Cu(dmap)2": {"spin": "doublet", "reacting_bonds": ["C–H 1.12 Å, order 0.91"], "charges_e": ["Cu +0.57", "C -0.01"], "dipole_D": 0.18, "symmetry_number": 2}, "OH": {"spin": "doublet", "dipole_D": 1.75, "symmetry_number": 1}, "Cu(CH3N(CH3)CH2C(CH3)O)(dmap)": {"spin": "singlet", "charges_e": ["Cu +0.27"], "dipole_D": 3.3, "symmetry_number": 1}, "H2O": {"spin": "singlet", "reacting_bonds": ["O–H 0.96 Å, order 1.00"], "dipole_D": 2.05, "symmetry_number": 2}}, "reaction_enthalpy_at_298_K_kJ_mol": {"ωB97M-V": -219.0, "PW6B95-D3(BJ)": -212.2, "PBE0-D3(BJ)": -193.6, "r²SCAN-D4": -179.4, "range": "39.6 kJ/mol, 20% of their mean size", "signs": "agree"}, "of_which_zero_point_kJ_mol": -2.8, "reaction_entropy_at_298_K_J_mol_K": 22.5, "ωB97M-V_reaction_free_energy_at_1_bar_kJ_mol": {"100 °C": -227.1, "200 °C": -228.9, "300 °C": -230.7, "400 °C": -232.4}, "paths": [{"whole_spin": "singlet", "tries": 112, "path": "The lowest found. A lower one may exist.", "stages": [{"saddle_between": "the reactants' complex and the products' complex, by descents in DFT", "imaginary_mode_cm-1": "526i", "enthalpy_over_the_free_reactants_at_298_K_kJ_mol": {"ωB97M-V": -36.1, "PW6B95-D3(BJ)": -55.2, "PBE0-D3(BJ)": -52.8, "r²SCAN-D4": -104.1, "range": "68.0 kJ/mol, 110% of their mean size", "signs": "agree"}, "of_which_zero_point_kJ_mol": 2.3, "entropy_at_298_K_J_mol_K": -155.7, "parting": ["C–H 1.16 Å, order 0.75"], "forming": ["O–H 1.72 Å, order 0.15"], "other_bonds_between_the_two": ["Cu–O 2.04 Å, order 0.50", "O–O 2.64 Å, order 0.14"], "charge_on_the_first_reactants_atoms_e": 0.28, "spin_on_them": -0.3, "structure_Å": "Cu 0.00 0.00 0.00; C -0.52 0.18 -4.03; H 0.21 0.26 -4.86; H -1.12 1.10 -4.00; H -1.20 -0.66 -4.25; C 0.16 -0.05 -2.69; H 0.78 -0.98 -2.77; O -0.78 -0.17 -1.67; C 1.10 1.11 -2.34; H 0.51 2.04 -2.38; H 1.95 1.21 -3.05; N 1.59 0.95 -0.96; C 2.71 0.00 -0.88; H 2.97 -0.17 0.17; H 2.42 -0.97 -1.31; H 3.60 0.39 -1.42; C 1.96 2.22 -0.34; H 1.10 2.90 -0.36; H 2.25 2.05 0.70; H 2.80 2.70 -0.88; C 0.42 -0.37 4.02; H 0.34 0.63 4.47; H 1.48 -0.66 4.03; H -0.14 -1.08 4.64; C -0.10 -0.35 2.59; H 0.01 -1.41 2.12; O 0.63 0.43 1.75; C -1.59 0.02 2.44; H -1.73 1.02 2.86; H -2.24 -0.68 3.00; N -1.93 0.04 1.01; C -2.66 -1.16 0.58; H -2.11 -2.05 0.92; H -3.68 -1.18 1.01; H -2.71 -1.18 -0.51; C -2.63 1.25 0.58; H -3.64 1.33 1.04; H -2.04 2.13 0.87; H -2.73 1.23 -0.51; O 0.46 -1.91 0.54; H 0.14 -2.58 -0.08"}], "lowest_complexes_found": [{"what": "the products' complex", "enthalpy_over_the_free_reactants_at_298_K_kJ_mol": {"ωB97M-V": -280.7, "PW6B95-D3(BJ)": -271.0, "PBE0-D3(BJ)": -257.8, "r²SCAN-D4": -242.3, "range": "38.4 kJ/mol, 15% of their mean size", "signs": "agree"}, "entropy_at_298_K_J_mol_K": -118.0, "parting": ["C–H 3.73 Å, order 0.00"], "forming": ["O–H 1.02 Å, order 0.90"], "charge_on_the_first_reactants_atoms_e": 0.23}, {"what": "the reactants' complex", "enthalpy_over_the_free_reactants_at_298_K_kJ_mol": {"ωB97M-V": -84.1, "PW6B95-D3(BJ)": -94.7, "PBE0-D3(BJ)": -93.7, "r²SCAN-D4": -149.4, "range": "65.3 kJ/mol, 62% of their mean size", "signs": "agree"}, "entropy_at_298_K_J_mol_K": -161.1, "parting": ["C–H 1.11 Å, order 0.90"], "forming": ["O–H 2.33 Å, order 0.00"], "other_bonds_between_the_two": ["Cu–O 1.79 Å, order 1.05"], "charge_on_the_first_reactants_atoms_e": 0.28}]}], "rates": {"°C": [100, 200, 300, 400], "log10_rate_constant_cm3_per_molecule_and_s": {"ωB97M-V": [-9.7, -10.4, -10.9, -11.3], "PW6B95-D3(BJ)": [-9.3, -9.3, -9.5, -9.9], "PBE0-D3(BJ)": [-9.3, -9.3, -9.6, -10.0], "r²SCAN-D4": [-9.3, -9.2, -9.2, -9.1], "range": [0.4, 1.2, 1.7, 2.2]}, "ωB97M-V_log10_chance_per_collision": [-0.4, -1.2, -1.8, -2.1], "ωB97M-V_limited_at_300_°C_by": "a saddle", "ωB97M-V_tunnelling_factor_at_the_highest_saddle": [1.0, 1.0, 1.0, 1.0]}, "doubts": ["Some of these results are doubtful; see the notes after them."], "notes_on_the_results": {"doubts": ["The singlet saddle mixes spins (⟨S²⟩ is 0.79 in ωB97M-V, for 0), so one determinant describes it poorly, and nothing was projected out.", "Its highest saddle lies below the free reactants in electronic energy, where transition-state theory overstates the rate. No barrier was sought on the way into the complex before it."]}, "run_times": ["search over shapes, conformers and spins, with the learned potential OrbMol-v2, 2 runs (38 to 39 atoms): 197 to 395 s each on 16 vCPUs (AMD EPYC).", "ωB97X-D3(BJ) relaxations and vibrations, and single points in four functionals, in PySCF (39 atoms): 6,426 s on 32 vCPUs (AMD EPYC).", "search over shapes, conformers and spins, with the learned potential OrbMol-v2, 2 runs (2 to 3 atoms): 9 to 13 s each on 4 vCPUs (Intel Xeon).", "ωB97X-D3(BJ) relaxations and vibrations, and single points in four functionals, in PySCF, 2 runs (2 to 3 atoms): 7 to 18 s each on 4 vCPUs (AMD EPYC).", "ωB97X-D3(BJ) relaxations and vibrations, and single points in four functionals, in PySCF (38 atoms): 10,196 s on 16 vCPUs (AMD EPYC).", "search for a reaction's path, with the learned potential OrbMol-v2 (41 atoms): 2,874 s on 16 vCPUs (AMD EPYC).", "ωB97X-D3(BJ) saddle search and vibrations, and single points in four functionals, in PySCF (41 atoms): 25,018 s on 32 vCPUs (AMD EPYC).", "ωB97X-D3(BJ) relaxation of a complex, its vibrations, and single points in four functionals, in PySCF, 2 runs (41 atoms): 7,042 to 7,514 s each on 32 vCPUs (AMD EPYC)."]}